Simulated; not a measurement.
{"series": "Ordered monolayers: R = benzyl; bare Cu₂O(111); 3.23 molecules per nm²", "what_changes": "the head", "about": "These values are gathered from the members' own records, and the series may have further members that aren't given here. A pair of members is compared in the methods that have both. The methods disagree on it if two put it in opposite orders, each by more than any stated margin, and it's otherwise too close to tell if one is within that margin. Signs are counted likewise. A percentage is null where the mean size is within the margin. Agreement between methods doesn't show that they're right.", "quantities": [{"quantity": "the energy of the equation, per molecule, in eV", "methods_and_checks": ["Plane-wave PAW DFT in VASP 6.6.1, at 0 K with no vibrations. rev-vdW-DF2 relaxed the structures, and r²SCAN+rVV10, optB88-vdW and BEEF-vdW are single points on those. These calculations missed our marks against measured monolayers, as their changes of work function are off by 69 to 87%, mostly too negative, and their energies are unchecked. A second, harder search of 55 random layers found a packing over 0.1 eV lower for 3 of them, by up to 0.3 eV (16%). It moved their changes of work function, which depend strongly on the packing, by about 0.14 eV (12%) on average, and by up to 1.6 eV."], "members": [{"member": "R–COOH → RCOO* + H*", "note": "Protons moved as it relaxed. In each cell the molecules have given none to the face, where by the equation they give 1. The values are of the relaxed structure. One of the face's Cu has moved by 1.7 Å under the layer, and the values include that change of the face.", "rev-vdW-DF2": -1.84, "r²SCAN+rVV10": -1.99, "optB88-vdW": -2.04, "BEEF-vdW": -1.52}, {"member": "R–PO(OH)₂ → RPO₃H* + H*", "note": "One of the face's Cu has moved by 1.4 Å under the layer, and the values include that change of the face.", "rev-vdW-DF2": -2.53, "r²SCAN+rVV10": -2.75, "optB88-vdW": -2.8, "BEEF-vdW": -2.07}, {"member": "R–SH → RS* + H*", "note": "One of the face's Cu has moved by 1.4 Å under the layer, and the values include that change of the face.", "rev-vdW-DF2": -2.04, "r²SCAN+rVV10": -2.3, "optB88-vdW": -2.23, "BEEF-vdW": -1.73}], "agreement": {"margin": 0.1, "all methods": {"on_each_member's_sign": {"agree": 3, "disagree": 0}, "on_each_pair's_order": {"agree": 3, "disagree": 0}}, "r²SCAN+rVV10 against rev-vdW-DF2": {"on_each_member's_sign": {"agree": 3, "disagree": 0}, "on_each_pair's_order": {"agree": 3, "disagree": 0}, "mean_difference": -0.21, "mean_absolute_difference_as_percent_of_the_mean_size": 9.8, "mean_absolute_difference_in_changes_between_members_as_percent_of_their_mean_size": 15.9}, "optB88-vdW against rev-vdW-DF2": {"on_each_member's_sign": {"agree": 3, "disagree": 0}, "on_each_pair's_order": {"agree": 3, "disagree": 0}, "mean_difference": -0.22, "mean_absolute_difference_as_percent_of_the_mean_size": 10.3, "mean_absolute_difference_in_changes_between_members_as_percent_of_their_mean_size": 11.6}, "BEEF-vdW against rev-vdW-DF2": {"on_each_member's_sign": {"agree": 3, "disagree": 0}, "on_each_pair's_order": {"agree": 3, "disagree": 0}, "mean_difference": 0.363, "mean_absolute_difference_as_percent_of_the_mean_size": 17.0, "mean_absolute_difference_in_changes_between_members_as_percent_of_their_mean_size": 21.7}}}, {"quantity": "the change of work function, in eV", "methods_and_checks": ["Plane-wave PAW DFT in VASP 6.6.1, at 0 K with no vibrations. rev-vdW-DF2 relaxed the structures, and r²SCAN+rVV10, optB88-vdW and BEEF-vdW are single points on those. These calculations missed our marks against measured monolayers, as their changes of work function are off by 69 to 87%, mostly too negative, and their energies are unchecked. A second, harder search of 55 random layers found a packing over 0.1 eV lower for 3 of them, by up to 0.3 eV (16%). It moved their changes of work function, which depend strongly on the packing, by about 0.14 eV (12%) on average, and by up to 1.6 eV."], "members": [{"member": "R–COOH → RCOO* + H*", "note": "Protons moved as it relaxed. In each cell the molecules have given none to the face, where by the equation they give 1. The values are of the relaxed structure. One of the face's Cu has moved by 1.7 Å under the layer, and the values include that change of the face.", "rev-vdW-DF2": -1.02, "r²SCAN+rVV10": -1.06, "optB88-vdW": -1.02, "BEEF-vdW": -0.93}, {"member": "R–PO(OH)₂ → RPO₃H* + H*", "note": "One of the face's Cu has moved by 1.4 Å under the layer, and the values include that change of the face.", "rev-vdW-DF2": -0.89, "r²SCAN+rVV10": -0.9, "optB88-vdW": -0.89, "BEEF-vdW": -0.76}, {"member": "R–SH → RS* + H*", "note": "One of the face's Cu has moved by 1.4 Å under the layer, and the values include that change of the face.", "rev-vdW-DF2": -1.13, "r²SCAN+rVV10": -1.11, "optB88-vdW": -1.14, "BEEF-vdW": -1.01}], "agreement": {"margin": 0.3, "all methods": {"on_each_member's_sign": {"agree": 3, "disagree": 0}, "on_each_pair's_order": {"agree": 0, "disagree": 0, "too_close_to_tell": 3}}, "r²SCAN+rVV10 against rev-vdW-DF2": {"on_each_member's_sign": {"agree": 3, "disagree": 0}, "on_each_pair's_order": {"agree": 0, "disagree": 0, "too_close_to_tell": 3}, "mean_difference": -0.01, "mean_absolute_difference_as_percent_of_the_mean_size": 2.3, "mean_absolute_difference_in_changes_between_members_as_percent_of_their_mean_size": null}, "optB88-vdW against rev-vdW-DF2": {"on_each_member's_sign": {"agree": 3, "disagree": 0}, "on_each_pair's_order": {"agree": 0, "disagree": 0, "too_close_to_tell": 3}, "mean_difference": -0.00333, "mean_absolute_difference_as_percent_of_the_mean_size": 0.3, "mean_absolute_difference_in_changes_between_members_as_percent_of_their_mean_size": null}, "BEEF-vdW against rev-vdW-DF2": {"on_each_member's_sign": {"agree": 3, "disagree": 0}, "on_each_pair's_order": {"agree": 0, "disagree": 0, "too_close_to_tell": 3}, "mean_difference": 0.113, "mean_absolute_difference_as_percent_of_the_mean_size": 11.2, "mean_absolute_difference_in_changes_between_members_as_percent_of_their_mean_size": null}}}]}